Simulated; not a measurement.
{"material": "R-3m Tl₂O(0001) on R-3 MgPdF₆(0001)", "family": "junctions of semiconductors and insulators", "design": {"substrate": "MgPdF6", "film": "Tl2O", "fit": 1}, "method": "One abrupt interface between two stoichiometric slabs in vacuum, at 0 K, with the film strained to the substrate. Indices are on the axes of each space group's standard setting. Each crystal was relaxed beforehand in r²SCAN+rVV10 in VASP. The learned potential PET-MAD ranked its faces and endings, and with D3 chose the arrangement, and but for magnetic metals and some other magnets set the film's thinning and inner displacements and each slab's far face, which DFT holds as they are. r²SCAN+rVV10 in our DFT code (PAW, 480 eV, dipole correction) relaxed up to 6 Å on each side of the interface, and the same atoms of each slab alone, for up to three pairs of endings. The values are those of the pair with the highest work of separation less the cost of its two cuts, which is the potential's less what the bare slabs gain in DFT. Band edges are those of the unstrained bulk crystals in HSE06, plus any spin–orbit shift from r²SCAN in VASP, lined up by the atoms' potentials in each slab's middle, and followed to the interface along any field there.", "check_against_measurements": {"summary": "The valence offsets were compared with published measurements on 103 pairs, whatever face was measured, and the conduction offsets on 40, many of them derived from measured gaps. They were 0.91 and 0.93 eV off (root mean square). Half of the valence offsets were within 0.38 eV, but 19 missed by over 1 eV, and the worst by 3.9 eV. Sorted afterwards, those with a face that is said to be made neutral by a partly filled plane, or with a warning of a field, did no better than predicting no change, and those with a gap of over 6 eV were about 1.2 eV off. The work and the dipole are unchecked. About a fifth of the library was added after this comparison: most of its magnets, ordered alloys and semimetals, every crystal of over 24 atoms, and those with Pr, Nd or a noble gas.", "properties": {"valence offset": {"bar": "missed, with a mean error in a change of 0.92 eV, against a bar of 0.35 and 1.76 for predicting no change", "least_change_taken_as_resolved": "0.95 eV"}, "conduction offset": {"bar": "missed, with a mean error in a change of 0.70 eV, against a bar of 0.35 and 1.42 for predicting no change", "least_change_taken_as_resolved": "0.95 eV"}}}, "known_limit": "Our DFT code often warns that a k-mesh, which is shifted off Γ, lacks the crystal's symmetry. For 107 bulk crystals with that warning, the HSE06 gaps were within 0.1 eV of VASP's. Its effect on the slabs is untested.", "warnings": ["Nothing tests how far the two crystals would react in time, or whether this interface could be grown. Other faces, endings or oxygen contents can give very different values."], "caution": "Some of these results are doubtful; see the notes after them.", "substrate": {"formula": "MgPdF6", "space_group": "R-3", "lattice_lengths_A": [4.859, 4.859, 13.521], "face": "(0001)", "cells_in_the_ending": 2, "outer_planes_before_relaxing": "Mg, F₆ at 1.1 Å, Pd₂ at 2.3 Å", "on_the_relaxed_bare_face": "each element's outermost atom lies at a depth of 0.0 Å for F, 1.0 Å for Mg and 1.2 Å for Pd", "hse06_gap_eV": 4.24, "r2scan_rvv10_gap_without_spin_orbit_coupling_eV": 2.47, "spin_orbit_coupling_included": true, "bare_ionisation_energy_eV": 11.91, "bare_electron_affinity_eV": 7.67}, "film": {"formula": "Tl2O", "space_group": "R-3m", "lattice_lengths_A": [3.512, 3.512, 38.201], "face": "(0001)", "cells_in_the_ending": 1, "outer_planes_before_relaxing": "Tl, O at 1.5 Å", "on_the_relaxed_bare_face": "each element's outermost atom lies at a depth of 0.0 Å for Tl and 1.5 Å for O", "note": "The lattice lengths are the unstrained crystal's, and the bare levels the strained film's.", "hse06_gap_eV": 0.96, "r2scan_rvv10_gap_without_spin_orbit_coupling_eV": 0.79, "spin_orbit_coupling_included": true, "bare_ionisation_energy_eV": 5.0, "bare_electron_affinity_eV": 4.03}, "fit": "7 cells of Tl₂O(0001) on 4 of MgPdF₆(0001), with [41-50] along [1-210], in 81.8 Å² and 212 atoms; the film is strained by +4.6% and +4.6% in the plane and −4.0% along its normal", "values": {"valence_offset_eV": 2.79, "conduction_offset_eV": -0.48, "work_of_separation_J_per_m2": 1.32, "shortest_distance_across_A": 2.13, "interface_dipole_eV": -4.12, "alignment": "straddling (type I), with the lower conduction edge in Tl₂O and the higher valence edge in Tl₂O"}, "standard_errors": {"work_of_separation_J_per_m2": 0.02, "valence_offset_eV": 0.03, "conduction_offset_eV": 0.03, "interface_dipole_eV": 0.02, "shortest_distance_across_A": 0.02}, "definitions": {"valence_offset_eV": "The film's valence edge less the substrate's.", "conduction_offset_eV": "The film's conduction edge less the substrate's.", "work_of_separation_J_per_m2": "The energy to part the interface into two relaxed slabs, with the film still strained.", "shortest_distance_across_A": "The shortest distance between an atom of the substrate and one of the film.", "interface_dipole_eV": "How far joining raises the film's levels against the substrate's, from where a common vacuum level puts them.", "standard_errors": "Rough allowances for tied endings, a field in a slab, charge in r²SCAN's bands or a semimetal's gap on the k-mesh. They aren't statistical, and leave out the method's own error."}, "search": ["the learned potential PET-MAD, with D3's dispersion, relaxed 64 placings of 2 pairs of endings, and has a work of separation of 1.33 J/m² for this one", "MgPdF₆(0001) is made neutral by a partly filled outer plane, and ends, before relaxing and in 2 cells of its face, in Mg, F₆ at 1.1 Å, Pd₂ at 2.3 Å", "Tl₂O ends, before relaxing and in one cell of its face, in Tl, O at 1.5 Å"], "other_endings": ["in the same DFT with Tl₂O ending in another arrangement of the same planes, which ranks 0.04 J/m² behind: valence offset +2.86 eV, conduction offset −0.42 eV, dipole −4.07 eV and work of separation 1.28 J/m², with a bare ionisation energy of 4.98 eV for Tl₂O and Tl–F nearest across (its joined cell's furthest atom, of Mg, moved 2.23 Å; less sure, for next to no gap in the joined cell, states deep in a bare slab's gap, a rearranged joined cell, a rearranged bare slab and the start of a reaction or of mixing)", "another pair of endings ties with the first, in this ranking or in the potential's alone, so its values could have come first"], "bonding": "shortest distance across 2.13 Å (Tl–F, the film's atom first); contacts within 1.17 times their covalent radii and 0.7 Å of both atoms' shortest: Tl–F 3.7 per nm² at 2.13–2.33 Å", "structure": {"cell_A": [[-9.718, 0.0, 0.0], [4.859, -8.416, 0.0], [0.0, 0.0, 53.76]], "symbols": "Mg F F F F F F Pd Pd F F F F F F Mg Mg F F F F F F Pd Pd F F F F F F Mg Mg F F F F F F Pd Pd F F F F F F Mg Mg F F F F F F Pd Pd F F F F F F Mg Mg F F F F F F Pd Pd F F F F F F Mg Mg F F F F F F Pd Pd F F F F F F Mg Mg F F F F F F Pd Pd F F F F F F Mg Mg F F F F F F Pd Pd F F F F F F Mg Tl O Tl Tl O Tl Tl O Tl Tl O Tl Tl O Tl Tl O Tl Tl O Tl Tl O Tl Tl O Tl Tl O Tl Tl O Tl Tl O Tl Tl O Tl Tl O Tl Tl O Tl Tl O Tl Tl O Tl Tl O Tl Tl O Tl Tl O Tl Tl O Tl Tl O Tl Tl O Tl Tl O Tl Tl O Tl Tl O Tl Tl O Tl Tl O Tl", "substrate_atoms": 128, "positions_from_the_learned_potential_A": [[-2.39, -6.98, 8.06], [-1.55, -2.66, 7.13], [-1.44, -5.64, 7.1], [0.85, -4.22, 7.18], [-4.11, -6.98, 7.14], [3.22, -5.7, 7.15], [-4.26, -4.33, 7.07], [0.13, -5.56, 8.21], [-4.99, -5.69, 8.2], [-0.82, -4.3, 9.39], [-0.8, -1.36, 9.4], [-3.24, -2.84, 9.27], [-5.69, -4.19, 9.28], [-3.27, -5.65, 9.27], [-5.66, -7.0, 9.42], [-2.39, -4.2, 10.53], [-0.03, -0.01, 10.57], [0.82, -4.13, 11.66], [-1.56, -2.85, 11.66], [0.74, -1.43, 11.66], [-4.04, -4.13, 11.66], [-3.99, -7.06, 11.66], [-1.69, -5.64, 11.66], [0.0, -2.81, 12.78], [-2.43, -7.01, 12.78], [-0.82, -1.48, 13.9], [1.56, -2.76, 13.9], [-0.74, -4.18, 13.9], [-3.25, -5.69, 13.9], [-3.3, -2.76, 13.9], [-5.59, -4.18, 13.9], [0.0, -5.61, 15.03], [-4.86, -5.61, 15.03], [-6.47, -5.53, 16.17], [0.87, -4.26, 16.17], [-4.12, -7.04, 16.17], [-1.61, -5.53, 16.17], [-3.99, -4.26, 16.17], [-1.69, -2.84, 16.17], [-4.86, -8.42, 17.29], [-2.43, -4.21, 17.29], [-8.07, -2.84, 18.37], [-5.75, -4.21, 18.44], [-0.75, -1.38, 18.42], [-3.21, -2.87, 18.44], [-0.89, -4.22, 18.43], [-3.25, -5.54, 18.4], [0.04, -2.85, 19.43], [-2.56, -6.95, 19.53], [-4.14, -6.95, 20.77], [3.11, -5.79, 21.02], [-4.03, -4.03, 20.87], [-1.54, -2.84, 20.76], [-1.75, -5.72, 20.76], [0.84, -4.16, 20.62], [-4.99, -5.79, 22.12], [0.37, -5.46, 21.96], [-5.72, -4.52, 23.47], [-3.26, -5.61, 23.14], [-5.51, -7.16, 24.14], [-0.76, -4.2, 23.01], [-0.74, -1.32, 22.89], [-2.96, -2.76, 23.03], [-2.41, -4.35, 21.87], [-4.82, -2.77, 8.06], [0.88, -6.87, 7.13], [-3.87, -1.43, 7.1], [-1.58, -0.01, 7.18], [-6.54, -2.77, 7.14], [0.79, -1.5, 7.15], [-6.69, -0.12, 7.07], [-2.3, -1.35, 8.21], [-7.42, -1.48, 8.2], [-3.24, -0.09, 9.39], [1.63, -5.57, 9.4], [-0.81, -7.05, 9.27], [-3.26, -8.4, 9.28], [-5.7, -1.44, 9.27], [-8.09, -2.79, 9.42], [0.04, -8.41, 10.53], [2.4, -4.22, 10.57], [3.25, -8.34, 11.66], [0.87, -7.06, 11.66], [3.17, -5.64, 11.66], [-1.61, -8.34, 11.66], [-6.42, -2.85, 11.66], [-4.12, -1.43, 11.66], [2.43, -7.01, 12.78], [-4.86, -2.81, 12.78], [1.61, -5.69, 13.9], [3.99, -6.96, 13.9], [1.69, -8.39, 13.9], [-5.68, -1.48, 13.9], [-0.87, -6.96, 13.9], [-3.17, -8.39, 13.9], [-2.43, -1.4, 15.03], [-7.29, -1.4, 15.03], [-8.9, -1.32, 16.17], [-1.56, -0.05, 16.17], [-6.55, -2.84, 16.17], [-4.04, -1.32, 16.17], [-6.42, -0.05, 16.17], [0.74, -7.04, 16.17], [-7.29, -4.21, 17.29], [0.0, -8.42, 17.29], [4.08, -7.07, 18.42], [-3.31, -8.38, 18.43], [1.68, -5.56, 18.43], [-0.85, -7.13, 18.46], [1.55, -8.35, 18.45], [-5.56, -1.37, 18.46], [2.49, -6.96, 19.52], [-4.83, -2.87, 19.51], [-6.46, -2.76, 20.67], [0.82, -1.44, 20.6], [-1.64, -8.41, 20.78], [0.92, -7.01, 20.77], [-3.99, -1.35, 20.81], [-1.59, -0.03, 20.68], [-7.39, -1.47, 21.75], [-2.28, -1.37, 21.83], [-8.17, -0.19, 22.91], [-5.82, -1.32, 22.91], [1.55, -2.86, 22.77], [-3.16, -0.06, 22.96], [1.63, -5.35, 24.59], [-0.36, -6.91, 23.14], [0.0, -8.33, 21.87], [-3.24, -2.15, 46.69], [-1.16, -1.75, 45.23], [-1.85, -3.75, 43.78], [-1.15, -1.75, 40.57], [-1.85, -3.75, 39.11], [-3.24, -2.15, 37.66], [-3.93, -4.15, 34.45], [-1.85, -3.75, 33.0], [-3.24, -2.15, 31.54], [-1.86, -3.68, 28.51], [-3.34, -2.09, 27.31], [-1.2, -1.82, 25.45], [0.93, -6.96, 46.69], [3.0, -6.56, 45.23], [-2.54, -0.15, 43.78], [3.01, -6.56, 40.57], [-2.54, -0.14, 39.11], [0.93, -6.96, 37.66], [-4.62, -0.55, 34.45], [-2.54, -0.15, 33.0], [0.93, -6.96, 31.54], [-2.55, -0.17, 28.56], [1.16, -7.02, 27.0], [2.97, -6.64, 25.81], [4.4, -8.16, 46.69], [-3.24, -7.77, 45.23], [-8.79, -1.35, 43.78], [-3.24, -7.76, 40.57], [-8.79, -1.35, 39.11], [4.4, -8.16, 37.66], [-1.15, -1.75, 34.45], [-8.79, -1.35, 33.0], [4.4, -8.16, 31.54], [-8.75, -1.32, 28.26], [4.17, -8.14, 27.01], [-3.22, -7.64, 25.12], [0.23, -3.35, 46.69], [-7.41, -2.96, 45.23], [1.62, -4.96, 43.78], [-7.4, -2.95, 40.57], [1.62, -4.95, 39.11], [0.23, -3.35, 37.66], [-0.46, -5.35, 34.45], [1.62, -4.95, 33.0], [0.23, -3.35, 31.54], [1.58, -4.87, 28.35], [0.14, -3.38, 27.12], [-7.15, -3.11, 24.98], [-6.02, -4.55, 46.69], [-3.94, -4.16, 45.23], [-4.62, -6.16, 43.78], [-3.93, -4.15, 40.57], [-4.62, -6.15, 39.11], [-6.01, -4.55, 37.66], [3.01, -6.56, 34.45], [-4.62, -6.16, 33.0], [-6.01, -4.55, 31.54], [-4.69, -6.21, 28.52], [-5.99, -4.9, 26.95], [-3.91, -4.17, 25.49], [-2.54, -5.76, 46.69], [-0.47, -5.36, 45.23], [-1.15, -7.36, 43.78], [-0.46, -5.35, 40.57], [-1.15, -7.36, 39.11], [-2.54, -5.75, 37.66], [-3.24, -7.76, 34.45], [-1.15, -7.36, 33.0], [-2.54, -5.76, 31.54], [-1.13, -7.22, 28.5], [-2.69, -5.66, 27.47], [-0.65, -5.33, 25.44], [-6.71, -0.95, 46.69], [-4.63, -0.55, 45.23], [-5.32, -2.55, 43.78], [-4.62, -0.54, 40.57], [-5.32, -2.55, 39.11], [-6.71, -0.94, 37.66], [-7.4, -2.95, 34.45], [-5.32, -2.55, 33.0], [-6.71, -0.95, 31.54], [-5.36, -2.61, 28.47], [-6.49, -0.81, 27.39], [-4.69, -0.61, 25.65]], "relaxed_positions_A": [[-2.39, -6.98, 8.06], [-1.55, -2.66, 7.13], [-1.44, -5.64, 7.1], [0.85, -4.22, 7.18], [-4.11, -6.98, 7.14], [3.22, -5.7, 7.15], [-4.26, -4.33, 7.07], [0.13, -5.56, 8.21], [-4.99, -5.69, 8.2], [-0.82, -4.3, 9.39], [-0.8, -1.36, 9.4], [-3.24, -2.84, 9.27], [-5.69, -4.19, 9.28], [-3.27, -5.65, 9.27], [-5.66, -7.0, 9.42], [-2.39, -4.2, 10.53], [-0.03, -0.01, 10.57], [0.82, -4.13, 11.66], [-1.56, -2.85, 11.66], [0.74, -1.43, 11.66], [-4.04, -4.13, 11.66], [-3.99, -7.06, 11.66], [-1.69, -5.64, 11.66], [0.0, -2.81, 12.78], [-2.43, -7.01, 12.78], [-0.82, -1.48, 13.9], [1.56, -2.76, 13.9], [-0.74, -4.18, 13.9], [-3.25, -5.69, 13.9], [-3.3, -2.76, 13.9], [-5.59, -4.18, 13.9], [0.0, -5.61, 15.03], [-4.86, -5.61, 15.03], [-6.47, -5.53, 16.17], [0.87, -4.26, 16.17], [-4.12, -7.04, 16.17], [-1.61, -5.53, 16.17], [-3.99, -4.26, 16.17], [-1.69, -2.84, 16.17], [-4.86, -8.42, 17.29], [-2.43, -4.21, 17.29], [-8.09, -2.86, 18.37], [-5.74, -4.19, 18.42], [-0.73, -1.39, 18.39], [-3.23, -2.87, 18.4], [-0.87, -4.21, 18.39], [-3.22, -5.55, 18.38], [0.03, -2.87, 19.49], [-2.56, -6.97, 19.56], [-4.16, -6.93, 20.69], [3.11, -5.85, 21.07], [-3.99, -4.01, 20.84], [-1.54, -2.94, 20.74], [-1.76, -5.73, 20.74], [0.84, -4.18, 20.68], [-4.99, -5.95, 22.16], [0.34, -5.45, 22.04], [-5.77, -4.98, 23.73], [-3.25, -5.71, 23.17], [-5.64, -7.63, 24.2], [-0.84, -4.27, 23.24], [-0.73, -1.45, 22.77], [-3.01, -2.8, 23.01], [-2.43, -4.4, 21.88], [-4.82, -2.77, 8.06], [0.88, -6.87, 7.13], [-3.87, -1.43, 7.1], [-1.58, -0.01, 7.18], [-6.54, -2.77, 7.14], [0.79, -1.5, 7.15], [-6.69, -0.12, 7.07], [-2.3, -1.35, 8.21], [-7.42, -1.48, 8.2], [-3.24, -0.09, 9.39], [1.63, -5.57, 9.4], [-0.81, -7.05, 9.27], [-3.26, -8.4, 9.28], [-5.7, -1.44, 9.27], [-8.09, -2.79, 9.42], [0.04, -8.41, 10.53], [2.4, -4.22, 10.57], [3.25, -8.34, 11.66], [0.87, -7.06, 11.66], [3.17, -5.64, 11.66], [-1.61, -8.34, 11.66], [-6.42, -2.85, 11.66], [-4.12, -1.43, 11.66], [2.43, -7.01, 12.78], [-4.86, -2.81, 12.78], [1.61, -5.69, 13.9], [3.99, -6.96, 13.9], [1.69, -8.39, 13.9], [-5.68, -1.48, 13.9], [-0.87, -6.96, 13.9], [-3.17, -8.39, 13.9], [-2.43, -1.4, 15.03], [-7.29, -1.4, 15.03], [-8.9, -1.32, 16.17], [-1.56, -0.05, 16.17], [-6.55, -2.84, 16.17], [-4.04, -1.32, 16.17], [-6.42, -0.05, 16.17], [0.74, -7.04, 16.17], [-7.29, -4.21, 17.29], [0.0, -8.42, 17.29], [4.04, -7.08, 18.39], [-3.3, -8.37, 18.39], [1.7, -5.57, 18.42], [-0.85, -7.13, 18.43], [1.54, -8.34, 18.43], [-5.56, -1.37, 18.43], [2.48, -6.96, 19.59], [-4.83, -2.86, 19.57], [-6.46, -2.77, 20.66], [0.84, -1.45, 20.57], [-1.65, -8.4, 20.78], [0.86, -7.0, 20.79], [-4.06, -1.33, 20.8], [-1.62, -0.06, 20.61], [-7.39, -1.48, 21.75], [-2.33, -1.41, 21.79], [-8.2, -0.19, 22.87], [-5.83, -1.32, 22.94], [1.62, -2.87, 22.81], [-3.22, -0.12, 23.01], [1.51, -5.14, 24.4], [-0.36, -6.88, 23.27], [-0.02, -8.3, 21.94], [-3.19, -1.97, 46.68], [-1.12, -1.58, 45.23], [-1.8, -3.58, 43.77], [-1.11, -1.57, 40.56], [-1.8, -3.57, 39.11], [-3.19, -1.97, 37.66], [-3.88, -3.98, 34.44], [-1.8, -3.58, 32.99], [-3.19, -1.97, 31.54], [-1.81, -3.56, 28.22], [-3.3, -1.84, 27.2], [-1.14, -1.58, 25.24], [0.97, -6.78, 46.68], [3.05, -6.39, 45.23], [-2.5, 0.03, 43.77], [3.06, -6.38, 40.56], [-2.5, 0.03, 39.11], [0.97, -6.78, 37.66], [-4.58, -0.37, 34.44], [-2.5, 0.03, 32.99], [0.97, -6.78, 31.54], [-2.57, 0.04, 28.46], [1.03, -6.76, 26.61], [3.02, -6.44, 25.61], [4.44, -7.99, 46.68], [-3.2, -7.59, 45.23], [-8.74, -1.17, 43.77], [-3.19, -7.58, 40.56], [-8.74, -1.17, 39.11], [4.44, -7.98, 37.66], [-1.11, -1.57, 34.44], [-8.74, -1.17, 32.99], [4.44, -7.98, 31.54], [-8.71, -1.22, 28.15], [4.15, -7.83, 27.03], [-3.16, -7.62, 25.08], [0.28, -3.18, 46.68], [-7.36, -2.78, 45.23], [1.67, -4.78, 43.77], [-7.35, -2.77, 40.56], [1.67, -4.78, 39.11], [0.28, -3.17, 37.66], [-0.41, -5.18, 34.44], [1.67, -4.78, 32.99], [0.28, -3.18, 31.54], [1.71, -4.77, 28.33], [0.38, -3.5, 26.74], [-7.23, -2.88, 25.17], [-5.97, -4.38, 46.68], [-3.89, -3.98, 45.23], [-4.58, -5.98, 43.77], [-3.88, -3.97, 40.56], [-4.58, -5.98, 39.11], [-5.97, -4.38, 37.66], [3.06, -6.38, 34.44], [-4.58, -5.98, 32.99], [-5.97, -4.38, 31.54], [-4.53, -6.04, 28.22], [-5.99, -4.76, 26.8], [-3.92, -3.9, 25.22], [-2.5, -5.58, 46.68], [-0.42, -5.18, 45.23], [-1.11, -7.18, 43.77], [-0.41, -5.18, 40.56], [-1.11, -7.18, 39.11], [-2.5, -5.58, 37.66], [-3.19, -7.58, 34.44], [-1.11, -7.18, 32.99], [-2.5, -5.58, 31.54], [-1.12, -7.08, 28.39], [-2.21, -5.46, 26.41], [-0.33, -5.22, 25.53], [-6.66, -0.77, 46.68], [-4.59, -0.38, 45.23], [-5.27, -2.38, 43.77], [-4.58, -0.37, 40.56], [-5.27, -2.37, 39.11], [-6.66, -0.77, 37.66], [-7.35, -2.77, 34.44], [-5.27, -2.37, 32.99], [-6.66, -0.77, 31.54], [-5.26, -2.45, 28.45], [-6.5, -0.68, 27.4], [-4.68, -0.55, 25.58]], "largest_force_eV_per_A": 0.028}, "notes_on_the_results": {"warnings": ["Alone, the slab of MgPdF₆ has states deep in its gap, as a face that isn't fully reconstructed does. Its bare levels, the dipole and the work may therefore be far from a real surface's, and so may the line-up where the crystals hardly bond.", "The joined cell has rearranged, moving an atom of Mg in MgPdF₆ by 2.2 Å, and another search could end elsewhere.", "The crystals have begun to react or mix, and the values include that. These atoms have lost at least half of their shortest bonds to their own crystal, and are bonded to the other: 2 F of MgPdF₆ (from Pd to Tl).", "Alone, the slab of MgPdF₆ has rearranged, moving an atom of Mg by 2.0 Å, much as in the joined cell. Its bare levels are that slab's, and the work is measured against it."]}, "run_times": ["structure search with the learned potential PET-MAD and D3 (212 atoms): 812 s on 16 vCPUs (AMD EPYC).", "r²SCAN+rVV10 potentials and edges of a bulk crystal in our DFT code, 2 runs (6 to 8 atoms): 14 s each on 16 vCPUs (Intel Xeon).", "HSE06 band edges of a bulk crystal in our DFT code, 2 runs (6 to 8 atoms): 8 to 21 s each on 16 vCPUs (AMD EPYC, Intel Xeon).", "r²SCAN+rVV10 relaxation of a slab in our DFT code, 5 runs (84 to 212 atoms): 32 to 1,660 s each on 16 vCPUs (AMD EPYC, Intel Xeon).", "r²SCAN+rVV10 single point of a slab in our DFT code, 2 runs (212 atoms): 332 to 589 s each on 60 vCPUs (AMD EPYC, Intel Xeon).", "r²SCAN+rVV10 single point of a slab in our DFT code, 3 runs (84 to 128 atoms): 119 to 162 s each on 16 vCPUs (AMD EPYC)."]}